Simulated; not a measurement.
{"material": "Fm-3m LiBr(100) on P6₃/mmc YCuO₂(10-10)", "family": "junctions of semiconductors and insulators", "design": {"substrate": "YCuO2", "film": "LiBr", "fit": 1}, "method": "One abrupt interface between two stoichiometric slabs in vacuum, at 0 K, with the film strained to the substrate. Indices are on the axes of each space group's standard setting. Each crystal was relaxed beforehand in r²SCAN+rVV10 in VASP. The learned potential PET-MAD ranked its faces and endings, and with D3 chose the arrangement, and but for magnetic metals and some other magnets set the film's thinning and inner displacements and each slab's far face, which DFT holds as they are. r²SCAN+rVV10 in our DFT code (PAW, 480 eV, dipole correction) relaxed up to 6 Å on each side of the interface, and the same atoms of each slab alone, for up to three pairs of endings. The values are those of the pair with the highest work of separation less the cost of its two cuts, which is the potential's less what the bare slabs gain in DFT. Band edges are those of the unstrained bulk crystals in HSE06, plus any spin–orbit shift from r²SCAN in VASP, lined up by the atoms' potentials in each slab's middle, and followed to the interface along any field there.", "check_against_measurements": {"summary": "The valence offsets were compared with published measurements on 103 pairs, whatever face was measured, and the conduction offsets on 40, many of them derived from measured gaps. They were 0.91 and 0.93 eV off (root mean square). Half of the valence offsets were within 0.38 eV, but 19 missed by over 1 eV, and the worst by 3.9 eV. Sorted afterwards, those with a face that is said to be made neutral by a partly filled plane, or with a warning of a field, did no better than predicting no change, and those with a gap of over 6 eV were about 1.2 eV off. The work and the dipole are unchecked. About a fifth of the library was added after this comparison: most of its magnets, ordered alloys and semimetals, every crystal of over 24 atoms, and those with Pr, Nd or a noble gas.", "properties": {"valence offset": {"bar": "missed, with a mean error in a change of 0.92 eV, against a bar of 0.35 and 1.76 for predicting no change", "least_change_taken_as_resolved": "0.95 eV"}, "conduction offset": {"bar": "missed, with a mean error in a change of 0.70 eV, against a bar of 0.35 and 1.42 for predicting no change", "least_change_taken_as_resolved": "0.95 eV"}}}, "known_limit": "Our DFT code often warns that a k-mesh, which is shifted off Γ, lacks the crystal's symmetry. For 107 bulk crystals with that warning, the HSE06 gaps were within 0.1 eV of VASP's. Its effect on the slabs is untested.", "warnings": ["Nothing tests how far the two crystals would react in time, or whether this interface could be grown. Other faces, endings or oxygen contents can give very different values."], "caution": "Some of these results are doubtful; see the notes after them.", "substrate": {"formula": "YCuO2", "space_group": "P6_3/mmc", "lattice_lengths_A": [3.519, 3.519, 11.347], "face": "(10-10)", "cells_in_the_ending": 1, "outer_planes_before_relaxing": "CuO₂, Y₂ at 1.0 Å, CuO₂ at 2.0 Å", "on_the_relaxed_bare_face": "each element's outermost atom lies at a depth of 0.0 Å for O, 0.0 Å for Cu and 0.9 Å for Y", "hse06_gap_eV": 3.93, "r2scan_rvv10_gap_without_spin_orbit_coupling_eV": 2.94, "spin_orbit_coupling_included": true, "bare_ionisation_energy_eV": 5.76, "bare_electron_affinity_eV": 1.83}, "film": {"formula": "LiBr", "space_group": "Fm-3m", "lattice_lengths_A": [5.442, 5.442, 5.442], "face": "(100)", "cells_in_the_ending": 1, "outer_planes_before_relaxing": "LiBr, LiBr at 2.7 Å", "on_the_relaxed_bare_face": "each element's outermost atom lies at a depth of 0.0 Å for Br and 0.2 Å for Li", "note": "The lattice lengths are the unstrained crystal's, and the bare levels the strained film's.", "hse06_gap_eV": 6.13, "r2scan_rvv10_gap_without_spin_orbit_coupling_eV": 5.91, "spin_orbit_coupling_included": true, "bare_ionisation_energy_eV": 7.11, "bare_electron_affinity_eV": 0.97}, "fit": "8 cells of LiBr(100) on 3 of YCuO₂(10-10), with [010] along [1-210], in 119.8 Å² and 256 atoms; the film is strained by +4.3% and −3.0% in the plane and +0.0% along its normal", "values": {"valence_offset_eV": -1.4, "conduction_offset_eV": 0.8, "work_of_separation_J_per_m2": 0.57, "shortest_distance_across_A": 1.84, "interface_dipole_eV": -0.05, "alignment": "straddling (type I), with the lower conduction edge in YCuO₂ and the higher valence edge in YCuO₂"}, "standard_errors": {}, "definitions": {"valence_offset_eV": "The film's valence edge less the substrate's.", "conduction_offset_eV": "The film's conduction edge less the substrate's.", "work_of_separation_J_per_m2": "The energy to part the interface into two relaxed slabs, with the film still strained.", "shortest_distance_across_A": "The shortest distance between an atom of the substrate and one of the film.", "interface_dipole_eV": "How far joining raises the film's levels against the substrate's, from where a common vacuum level puts them."}, "search": ["the learned potential PET-MAD, with D3's dispersion, relaxed 32 placings, and has a work of separation of 0.65 J/m² for this one", "YCuO₂ ends, before relaxing and in one cell of its face, in CuO₂, Y₂ at 1.0 Å, CuO₂ at 2.0 Å", "LiBr ends, before relaxing and in one cell of its face, in LiBr, LiBr at 2.7 Å"], "other_endings": [], "bonding": "shortest distance across 1.84 Å (Li–O, the film's atom first); contacts within 1.17 times their covalent radii and 0.7 Å of both atoms' shortest: Li–O 4.2 per nm² at 1.84–1.87 Å, Br–Y 4.2 per nm² at 2.92–3.21 Å", "structure": {"cell_A": [[10.557, 0.0, 0.0], [0.0, 11.347, 0.0], [0.0, 0.0, 50.4]], "symbols": "Cu O O Y Y Cu O O Cu O O Y Y Cu O O Cu O O Y Y Cu O O Cu O O Y Y Cu O O Cu O O Y Y Cu O O Cu O O Y Y Cu O O Cu O O Y Y Cu O O Cu O O Y Y Cu O O Cu O O Y Y Cu O O Cu O O Y Y Cu O O Cu O O Y Y Cu O O Cu O O Y Y Cu O O Cu O O Y Y Cu O O Cu O O Y Y Cu O O Cu O O Y Y Cu O O Cu O O Y Y Cu O O Cu O O Y Y Cu O O Cu O O Y Y Cu O O Li Br Li Br Li Br Li Br Li Br Li Br Li Br Li Br Li Br Li Br Li Br Li Br Li Br Li Br Li Br Li Br Li Br Li Br Li Br Li Br Li Br Li Br Li Br Li Br Li Br Li Br Li Br Li Br Li Br Li Br Li Br Li Br Li Br Li Br Li Br Li Br Li Br Li Br Li Br Li Br Li Br Li Br Li Br Li Br Li Br Li Br Li Br Li Br Li Br Li Br Li Br Li Br Li Br Li Br Li Br Li Br", "substrate_atoms": 144, "positions_from_the_learned_potential_A": [[0.0, 2.83, 7.16], [0.0, 1.03, 7.12], [10.55, 4.64, 7.13], [1.76, 0.18, 8.05], [1.76, 5.49, 8.05], [3.52, 8.51, 9.11], [3.52, 10.32, 9.02], [3.52, 6.7, 9.02], [1.76, 2.84, 10.07], [1.76, 1.03, 10.08], [1.76, 4.65, 10.09], [0.0, 11.31, 11.07], [10.56, 5.71, 11.07], [1.76, 8.51, 12.09], [1.76, 10.32, 12.09], [1.76, 6.7, 12.09], [0.0, 2.84, 13.1], [0.0, 1.02, 13.1], [0.0, 4.65, 13.1], [1.76, 0.0, 14.12], [1.76, 5.67, 14.12], [3.52, 8.51, 15.14], [3.52, 10.32, 15.14], [3.52, 6.7, 15.14], [1.76, 2.84, 16.15], [1.76, 1.02, 16.15], [1.76, 4.65, 16.15], [0.0, 0.0, 17.17], [0.0, 5.67, 17.17], [1.76, 8.51, 18.18], [1.76, 10.32, 18.18], [1.76, 6.7, 18.18], [0.01, 2.83, 19.21], [0.0, 1.02, 19.2], [0.01, 4.64, 19.19], [1.75, 11.34, 20.22], [1.78, 5.66, 20.21], [3.52, 8.49, 21.29], [3.51, 10.31, 21.26], [3.54, 6.68, 21.22], [1.77, 2.79, 22.13], [1.75, 0.99, 22.26], [1.79, 4.58, 22.18], [10.52, 11.3, 23.23], [0.06, 5.64, 23.23], [1.75, 8.46, 23.88], [1.68, 10.24, 24.13], [1.78, 6.69, 23.97], [3.52, 2.83, 7.16], [3.52, 1.03, 7.12], [3.51, 4.64, 7.13], [5.28, 0.18, 8.05], [5.27, 5.49, 8.05], [7.04, 8.51, 9.11], [7.04, 10.32, 9.02], [7.04, 6.7, 9.02], [5.28, 2.84, 10.07], [5.28, 1.03, 10.08], [5.28, 4.65, 10.09], [3.52, 11.31, 11.07], [3.52, 5.71, 11.07], [5.28, 8.51, 12.09], [5.28, 10.32, 12.09], [5.28, 6.7, 12.09], [3.52, 2.84, 13.1], [3.52, 1.02, 13.1], [3.52, 4.65, 13.1], [5.28, 0.0, 14.12], [5.28, 5.67, 14.12], [7.04, 8.51, 15.14], [7.04, 10.32, 15.14], [7.04, 6.7, 15.14], [5.28, 2.84, 16.15], [5.28, 1.02, 16.15], [5.28, 4.65, 16.15], [3.52, 0.0, 17.17], [3.52, 5.67, 17.17], [5.28, 8.51, 18.18], [5.28, 10.32, 18.18], [5.28, 6.7, 18.18], [3.52, 2.83, 19.21], [3.5, 1.02, 19.2], [3.54, 4.64, 19.19], [5.25, 0.01, 20.22], [5.29, 5.66, 20.22], [7.04, 8.55, 21.29], [7.02, 10.36, 21.24], [7.06, 6.73, 21.23], [5.29, 2.86, 22.14], [5.19, 1.06, 22.23], [5.37, 4.65, 22.24], [3.48, 11.26, 23.3], [3.53, 5.66, 23.27], [5.33, 8.53, 23.95], [5.31, 10.34, 24.12], [5.28, 6.74, 24.15], [7.04, 2.83, 7.16], [7.04, 1.03, 7.12], [7.03, 4.64, 7.13], [8.8, 0.18, 8.05], [8.79, 5.49, 8.05], [0.0, 8.51, 9.11], [0.0, 10.32, 9.02], [10.55, 6.7, 9.02], [8.8, 2.84, 10.07], [8.8, 1.03, 10.08], [8.8, 4.65, 10.09], [7.04, 11.31, 11.07], [7.04, 5.71, 11.07], [8.8, 8.51, 12.09], [8.8, 10.32, 12.09], [8.8, 6.7, 12.09], [7.04, 2.84, 13.1], [7.04, 1.02, 13.1], [7.04, 4.65, 13.1], [8.8, 0.0, 14.12], [8.8, 5.67, 14.12], [10.56, 8.51, 15.14], [10.56, 10.32, 15.14], [10.56, 6.7, 15.14], [8.8, 2.84, 16.15], [8.8, 1.02, 16.15], [8.8, 4.65, 16.15], [7.04, 0.0, 17.17], [7.04, 5.67, 17.17], [8.8, 8.51, 18.18], [8.8, 10.32, 18.18], [8.8, 6.7, 18.18], [7.03, 2.84, 19.21], [7.02, 1.03, 19.19], [7.05, 4.64, 19.19], [8.78, 0.02, 20.2], [8.81, 5.66, 20.22], [10.56, 8.49, 21.27], [10.53, 10.31, 21.22], [0.01, 6.67, 21.22], [8.77, 2.86, 22.14], [8.8, 1.06, 22.2], [8.76, 4.65, 22.25], [7.0, 0.08, 23.22], [7.07, 5.83, 23.25], [8.76, 8.55, 23.92], [8.71, 10.35, 24.12], [8.9, 6.76, 24.09], [10.19, 5.85, 43.05], [7.55, 5.84, 43.28], [7.56, 5.86, 40.58], [10.19, 5.84, 40.49], [7.55, 8.68, 37.81], [7.55, 5.85, 37.81], [7.55, 5.85, 35.09], [7.55, 8.68, 35.09], [7.55, 8.68, 32.37], [7.55, 5.85, 32.37], [7.5, 5.74, 29.74], [7.54, 8.64, 29.8], [7.41, 8.05, 27.45], [7.3, 5.6, 26.8], [4.91, 5.85, 43.05], [2.27, 5.84, 43.28], [2.28, 5.86, 40.58], [4.91, 5.84, 40.49], [2.27, 8.68, 37.81], [2.27, 5.85, 37.81], [2.27, 5.85, 35.09], [2.27, 8.68, 35.09], [2.27, 8.68, 32.37], [2.27, 5.85, 32.37], [2.26, 6.15, 29.82], [2.25, 8.77, 29.62], [1.5, 10.36, 26.0], [3.9, 4.21, 25.73], [7.55, 3.02, 43.05], [4.91, 3.01, 43.28], [4.92, 3.02, 40.58], [7.55, 3.01, 40.49], [4.91, 5.85, 37.81], [4.91, 3.01, 37.81], [4.91, 3.01, 35.09], [4.91, 5.85, 35.09], [4.91, 5.85, 32.37], [4.91, 3.01, 32.37], [4.86, 3.07, 29.74], [4.84, 5.72, 29.65], [5.01, 6.43, 26.01], [3.36, 0.73, 26.22], [10.19, 0.18, 43.05], [7.55, 0.17, 43.28], [7.56, 0.18, 40.58], [10.19, 0.17, 40.49], [7.55, 3.01, 37.81], [7.55, 0.17, 37.81], [7.55, 0.17, 35.09], [7.55, 3.01, 35.09], [7.55, 3.01, 32.37], [7.55, 0.17, 32.37], [7.57, 0.34, 29.86], [7.66, 2.97, 29.42], [8.5, 3.23, 26.83], [6.96, 1.38, 25.88], [2.27, 3.02, 43.05], [10.19, 3.01, 43.28], [10.2, 3.02, 40.58], [2.27, 3.01, 40.49], [10.19, 5.85, 37.81], [10.19, 3.01, 37.81], [10.19, 3.01, 35.09], [10.19, 5.85, 35.09], [10.19, 5.85, 32.37], [10.19, 3.01, 32.37], [10.27, 3.2, 29.87], [10.21, 5.81, 29.62], [9.42, 6.64, 25.9], [0.08, 4.5, 25.95], [4.91, 0.18, 43.05], [2.27, 0.17, 43.28], [2.28, 0.18, 40.58], [4.91, 0.17, 40.49], [2.27, 3.01, 37.81], [2.27, 0.17, 37.81], [2.27, 0.17, 35.09], [2.27, 3.01, 35.09], [2.27, 3.01, 32.37], [2.27, 0.17, 32.37], [2.29, 0.2, 29.8], [2.23, 2.9, 29.33], [2.01, 2.88, 26.68], [10.52, 1.15, 25.92], [7.55, 8.69, 43.05], [4.91, 8.68, 43.28], [4.92, 8.69, 40.58], [7.55, 8.68, 40.49], [4.91, 0.17, 37.81], [4.91, 8.68, 37.81], [4.91, 8.68, 35.09], [4.91, 0.17, 35.09], [4.91, 0.17, 32.37], [4.91, 8.68, 32.37], [4.86, 8.92, 29.73], [4.98, 0.26, 29.65], [5.33, 10.74, 25.95], [5.03, 8.65, 27.15], [2.27, 8.69, 43.05], [10.19, 8.68, 43.28], [10.2, 8.69, 40.58], [2.27, 8.68, 40.49], [10.19, 0.17, 37.81], [10.19, 8.68, 37.81], [10.19, 8.68, 35.09], [10.19, 0.17, 35.09], [10.19, 0.17, 32.37], [10.19, 8.68, 32.37], [10.2, 8.89, 29.71], [10.16, 0.19, 29.65], [8.76, 10.8, 25.92], [9.9, 8.81, 27.01]], "relaxed_positions_A": [[0.0, 2.83, 7.16], [0.0, 1.03, 7.12], [10.55, 4.64, 7.13], [1.76, 0.18, 8.05], [1.76, 5.49, 8.05], [3.52, 8.51, 9.11], [3.52, 10.32, 9.02], [3.52, 6.7, 9.02], [1.76, 2.84, 10.07], [1.76, 1.03, 10.08], [1.76, 4.65, 10.09], [0.0, 11.31, 11.07], [10.56, 5.71, 11.07], [1.76, 8.51, 12.09], [1.76, 10.32, 12.09], [1.76, 6.7, 12.09], [0.0, 2.84, 13.1], [0.0, 1.02, 13.1], [0.0, 4.65, 13.1], [1.76, 0.0, 14.12], [1.76, 5.67, 14.12], [3.52, 8.51, 15.14], [3.52, 10.32, 15.14], [3.52, 6.7, 15.14], [1.76, 2.84, 16.15], [1.76, 1.02, 16.15], [1.76, 4.65, 16.15], [0.0, 0.0, 17.17], [0.0, 5.67, 17.17], [1.76, 8.51, 18.18], [1.76, 10.32, 18.18], [1.76, 6.7, 18.18], [0.01, 2.83, 19.21], [-0.0, 1.03, 19.2], [0.01, 4.64, 19.2], [1.75, 11.34, 20.22], [1.78, 5.67, 20.21], [3.53, 8.5, 21.31], [3.5, 10.31, 21.27], [3.55, 6.68, 21.23], [1.77, 2.8, 22.14], [1.74, 1.01, 22.26], [1.8, 4.59, 22.2], [10.51, 11.3, 23.21], [0.06, 5.68, 23.22], [1.75, 8.49, 23.92], [1.66, 10.28, 24.15], [1.8, 6.72, 23.97], [3.52, 2.83, 7.16], [3.52, 1.03, 7.12], [3.51, 4.64, 7.13], [5.28, 0.18, 8.05], [5.27, 5.49, 8.05], [7.04, 8.51, 9.11], [7.04, 10.32, 9.02], [7.04, 6.7, 9.02], [5.28, 2.84, 10.07], [5.28, 1.03, 10.08], [5.28, 4.65, 10.09], [3.52, 11.31, 11.07], [3.52, 5.71, 11.07], [5.28, 8.51, 12.09], [5.28, 10.32, 12.09], [5.28, 6.7, 12.09], [3.52, 2.84, 13.1], [3.52, 1.02, 13.1], [3.52, 4.65, 13.1], [5.28, 0.0, 14.12], [5.28, 5.67, 14.12], [7.04, 8.51, 15.14], [7.04, 10.32, 15.14], [7.04, 6.7, 15.14], [5.28, 2.84, 16.15], [5.28, 1.02, 16.15], [5.28, 4.65, 16.15], [3.52, 0.0, 17.17], [3.52, 5.67, 17.17], [5.28, 8.51, 18.18], [5.28, 10.32, 18.18], [5.28, 6.7, 18.18], [3.51, 2.83, 19.21], [3.49, 1.02, 19.2], [3.53, 4.64, 19.19], [5.25, 0.02, 20.22], [5.29, 5.65, 20.21], [7.04, 8.55, 21.31], [7.01, 10.37, 21.25], [7.06, 6.74, 21.21], [5.29, 2.86, 22.15], [5.19, 1.07, 22.24], [5.38, 4.66, 22.24], [3.47, 11.25, 23.28], [3.54, 5.68, 23.26], [5.32, 8.53, 23.97], [5.29, 10.34, 24.14], [5.29, 6.73, 24.17], [7.04, 2.83, 7.16], [7.04, 1.03, 7.12], [7.03, 4.64, 7.13], [8.8, 0.18, 8.05], [8.79, 5.49, 8.05], [0.0, 8.51, 9.11], [0.0, 10.32, 9.02], [10.55, 6.7, 9.02], [8.8, 2.84, 10.07], [8.8, 1.03, 10.08], [8.8, 4.65, 10.09], [7.04, 11.31, 11.07], [7.04, 5.71, 11.07], [8.8, 8.51, 12.09], [8.8, 10.32, 12.09], [8.8, 6.7, 12.09], [7.04, 2.84, 13.1], [7.04, 1.02, 13.1], [7.04, 4.65, 13.1], [8.8, 0.0, 14.12], [8.8, 5.67, 14.12], [10.56, 8.51, 15.14], [10.56, 10.32, 15.14], [10.56, 6.7, 15.14], [8.8, 2.84, 16.15], [8.8, 1.02, 16.15], [8.8, 4.65, 16.15], [7.04, 0.0, 17.17], [7.04, 5.67, 17.17], [8.8, 8.51, 18.18], [8.8, 10.32, 18.18], [8.8, 6.7, 18.18], [7.03, 2.84, 19.21], [7.01, 1.03, 19.2], [7.05, 4.64, 19.2], [8.78, 0.02, 20.2], [8.82, 5.65, 20.21], [10.55, 8.5, 21.29], [10.52, 10.31, 21.23], [0.01, 6.68, 21.22], [8.77, 2.87, 22.15], [8.78, 1.07, 22.21], [8.77, 4.66, 22.25], [6.99, 0.05, 23.21], [7.07, 5.86, 23.21], [8.75, 8.55, 23.94], [8.71, 10.36, 24.13], [8.89, 6.76, 24.12], [10.2, 5.85, 43.14], [7.56, 5.84, 43.37], [7.57, 5.85, 40.67], [10.2, 5.84, 40.58], [7.56, 8.68, 37.9], [7.56, 5.84, 37.9], [7.56, 5.84, 35.18], [7.56, 8.68, 35.18], [7.56, 8.68, 32.46], [7.56, 5.84, 32.46], [7.52, 5.68, 29.74], [7.55, 8.68, 29.88], [7.42, 8.07, 27.5], [7.33, 5.61, 26.93], [4.92, 5.85, 43.14], [2.28, 5.84, 43.37], [2.29, 5.85, 40.67], [4.92, 5.84, 40.58], [2.28, 8.68, 37.9], [2.28, 5.84, 37.9], [2.28, 5.84, 35.18], [2.28, 8.68, 35.18], [2.28, 8.68, 32.46], [2.28, 5.84, 32.46], [2.27, 6.08, 29.85], [2.26, 8.73, 29.73], [1.46, 10.39, 25.99], [3.94, 4.16, 25.71], [7.56, 3.01, 43.14], [4.92, 3.0, 43.37], [4.93, 3.02, 40.67], [7.56, 3.0, 40.58], [4.92, 5.84, 37.9], [4.92, 3.0, 37.9], [4.92, 3.0, 35.18], [4.92, 5.84, 35.18], [4.92, 5.84, 32.46], [4.92, 3.0, 32.46], [4.88, 3.05, 29.77], [4.86, 5.72, 29.77], [5.07, 6.39, 26.0], [3.31, 0.64, 26.4], [10.2, 0.17, 43.14], [7.56, 0.17, 43.37], [7.57, 0.18, 40.67], [10.2, 0.16, 40.58], [7.56, 3.0, 37.9], [7.56, 0.17, 37.9], [7.56, 0.17, 35.18], [7.56, 3.0, 35.18], [7.56, 3.0, 32.46], [7.56, 0.17, 32.46], [7.58, 0.27, 29.9], [7.66, 2.95, 29.53], [8.58, 3.17, 26.73], [6.93, 1.34, 25.95], [2.28, 3.01, 43.14], [10.2, 3.0, 43.37], [10.21, 3.02, 40.67], [2.28, 3.0, 40.58], [10.2, 5.84, 37.9], [10.2, 3.0, 37.9], [10.2, 3.0, 35.18], [10.2, 5.84, 35.18], [10.2, 5.84, 32.46], [10.2, 3.0, 32.46], [10.26, 3.15, 29.92], [10.21, 5.81, 29.74], [9.39, 6.65, 25.91], [0.13, 4.57, 26.02], [4.92, 0.17, 43.14], [2.28, 0.17, 43.37], [2.29, 0.18, 40.67], [4.92, 0.16, 40.58], [2.28, 3.0, 37.9], [2.28, 0.17, 37.9], [2.28, 0.17, 35.18], [2.28, 3.0, 35.18], [2.28, 3.0, 32.46], [2.28, 0.17, 32.46], [2.31, 0.2, 29.78], [2.23, 2.94, 29.42], [2.03, 2.85, 26.66], [10.49, 1.19, 25.95], [7.56, 8.68, 43.14], [4.92, 8.68, 43.37], [4.93, 8.69, 40.67], [7.56, 8.67, 40.58], [4.92, 0.17, 37.9], [4.92, 8.68, 37.9], [4.92, 8.68, 35.18], [4.92, 0.17, 35.18], [4.92, 0.17, 32.46], [4.92, 8.68, 32.46], [4.87, 8.88, 29.75], [4.98, 0.25, 29.77], [5.3, 10.71, 25.95], [5.04, 8.62, 27.19], [2.28, 8.68, 43.14], [10.2, 8.68, 43.37], [10.21, 8.69, 40.67], [2.28, 8.67, 40.58], [10.2, 0.17, 37.9], [10.2, 8.68, 37.9], [10.2, 8.68, 35.18], [10.2, 0.17, 35.18], [10.2, 0.17, 32.46], [10.2, 8.68, 32.46], [10.21, 8.83, 29.72], [10.19, 0.19, 29.74], [8.75, 10.82, 25.91], [9.88, 8.83, 27.05]], "largest_force_eV_per_A": 0.063}, "notes_on_the_results": {"warnings": ["The joined cell has rearranged, moving an atom of Br in LiBr by 2.9 Å, and another search could end elsewhere.", "The crystals have begun to react or mix, and the values include that. These atoms have lost at least half of their shortest bonds to their own crystal, and are bonded to the other: 1 Br of LiBr (from Li to Y)."]}, "run_times": ["structure search with the learned potential PET-MAD and D3 (256 atoms): 389 s on 16 vCPUs (Intel Xeon).", "r²SCAN+rVV10 potentials and edges of a bulk crystal in our DFT code, 2 runs (2 to 8 atoms): 5 to 6 s each on 16 vCPUs (AMD EPYC).", "HSE06 band edges of a bulk crystal in our DFT code, 2 runs (2 to 8 atoms): 5 to 12 s each on 16 vCPUs (AMD EPYC).", "r²SCAN+rVV10 relaxation of a slab in our DFT code, 3 runs (112 to 256 atoms): 60 to 1,482 s each on 16 vCPUs (AMD EPYC, Intel Xeon).", "r²SCAN+rVV10 single point of a slab in our DFT code, 3 runs (112 to 256 atoms): 46 to 651 s each on 16 vCPUs (Intel Xeon)."]}